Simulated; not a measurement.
{"reaction": "Ir(acac) + Si2H6 → Ir(SiH3)2(acac)", "what": "Oxidative addition in the gas: the metal inserts into the Si–SiH3 bond of Si2H6.", "abbreviations": {"acac": "acetylacetonate, C5H7O2"}, "about": "One reaction of two uncharged molecules in the gas. The first is a precursor for atomic layer or chemical vapour deposition, a fragment of one or the product of its earlier exchanges, and the other a co-reactant, etchant, by-product or radical that it may meet. Such reactions run where doses overlap, and are only analogues of those on a surface. The reaction was listed by rule, so the same pair may react faster in another way, and its molecules may never have been made. Each is taken as a monomer, though some, such as BH3 and many of Al's, dimerise. Formulas show which atoms are joined, and no multiple bonds.", "method": {"program": "PySCF 2.15.1, in Gaussian basis sets with density fitting. Elements beyond Kr have scalar-relativistic core potentials, and lighter ones no relativity.", "search": "The learned potential OrbMol-v2 searched each molecule's shapes, conformers and spins. It sought the path from random guesses with the bonds half made, and by drawing the free molecules together, and followed each saddle down on both sides. Isomers of one complex are taken to interconvert freely.", "structures": "The lowest few forms of each molecule and the lowest path's saddles were relaxed in ωB97X-D3(BJ), in def2-TZVP with def2-SVP on C and H. So were that path's intermediates, and the reactants' complex and the deepest one where the potential binds them by over 34 kJ/mol, in one whole spin. That functional also gave the harmonic vibrations (by finite differences), the dipoles, the Mayer bond orders and the Hirshfeld charges, whose free atoms are spherical, spin-restricted Hartree–Fock ones."}, "no_result": "No minimum was found in which Ir(SiH3)2(acac) stays as it's written. In ωB97X-D3(BJ) its one start relaxed to a form in which one Si–H bond has parted. So no path was sought.", "run_times": ["search over shapes, conformers and spins, with the learned potential OrbMol-v2, 3 runs (8 to 23 atoms): 16 to 77 s each on 4 vCPUs (AMD EPYC, Intel Xeon).", "ωB97X-D3(BJ) relaxations and vibrations, and single points in four functionals, in PySCF (15 atoms): 2,078 s on 8 vCPUs (AMD EPYC).", "ωB97X-D3(BJ) relaxations and vibrations, and single points in four functionals, in PySCF (8 atoms): 60 s on 4 vCPUs (AMD EPYC).", "ωB97X-D3(BJ) relaxations and vibrations, and single points in four functionals, in PySCF (23 atoms): 802 s on 16 vCPUs (AMD EPYC)."]}